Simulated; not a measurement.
{"reaction": "WBr3I2 + HI → WBr2I3 + HBr", "what": "Protolysis in the gas: the I of HI takes the place of Br on W, and that leaves with its H.", "about": "One reaction of two uncharged molecules in the gas. The first is a precursor for atomic layer or chemical vapour deposition, a fragment of one or the product of its earlier exchanges, and the other a co-reactant, etchant, by-product or radical that it may meet. Such reactions run where doses overlap, and are only analogues of those on a surface. The reaction was listed by rule, so the same pair may react faster in another way, and its molecules may never have been made. Each is taken as a monomer, though some, such as BH3 and many of Al's, dimerise. Formulas show which atoms are joined, and no multiple bonds.", "method": {"program": "PySCF 2.15.1, in Gaussian basis sets with density fitting. Elements beyond Kr have scalar-relativistic core potentials, and lighter ones no relativity.", "search": "The learned potential OrbMol-v2 searched each molecule's shapes, conformers and spins. It sought the path from random guesses with the bonds half made, and by drawing the free molecules together, and followed each saddle down on both sides. Isomers of one complex are taken to interconvert freely.", "structures": "The lowest few forms of each molecule and the lowest path's saddles were relaxed in ωB97X-D3(BJ), in def2-TZVP with def2-SVP on C and H. So were that path's intermediates, and the reactants' complex and the deepest one where the potential binds them by over 34 kJ/mol, in one whole spin. That functional also gave the harmonic vibrations (by finite differences), the dipoles, the Mayer bond orders and the Hirshfeld charges, whose free atoms are spherical, spin-restricted Hartree–Fock ones.", "energies": "Single points on those structures in def2-TZVPD, with no counterpoise correction. ωB97M-V is the main method, and each molecule has the spin that is lowest in it. Open shells are unrestricted, and so is a singlet saddle, pair's complex or molecule with a partly filled d shell, where ωB97X-D3(BJ) finds that lower. Those states were tested for stability only in that functional, from which the others start. The d⁰ molecules of Cr, Ru and Os were tested too, unless a doubt says otherwise, but are taken as open shells only where all four functionals prefer that by 8 kJ/mol or more, since exact exchange favours it. Other singlet molecules are restricted and untested. r²SCAN has no exact exchange, and usually puts barriers too low. Spin–orbit coupling is left out, but for the levels of free O, OH and halogen atoms, which are from separate first-order PBE0 runs in our DFT code.", "CCSD(T)": "On restricted Hartree–Fock orbitals with a frozen core, in def2-TZVPP, plus MP2's change on going to def2-QZVPP. It isn't extrapolated to a complete basis. Transition metals' outer s and p shells, and the d shells of Ga to Br and In to I, are correlated in these valence bases with no counterpoise correction, which overbinds their saddles and complexes (by up to 26 kJ/mol, or 39%, in a few tests in MP2).", "thermal_terms": "Ideal gases at 1 bar, of rigid rotors with unscaled harmonic vibrations, each in one conformer. The entropy of modes under about 100 cm⁻¹ is damped by Grimme's formula. All the methods share these terms.", "rates": "Transition-state theory from the free reactants over each saddle, with Eckart's tunnelling. That is in series with their meeting, as hard spheres 5 Å across, and with the products' parting, by detailed balance with such a meeting (or for a single product, with its falling apart at kT/h). They're forward rates, in the limit of high pressure, with any complex in a steady state. An error of 10 kJ/mol changes one eightfold at 300 °C. The shared entropies' error can be tenfold too, and isn't in the spread."}, "known_errors": ["Against measurements on small molecules, ωB97M-V missed three of our five marks. Its reaction enthalpies are off by 7 kJ/mol on average (8%) in 27 cases with no transition metal, which passed, and by 20 (24%) in 14 with one, which missed. Its 16 rates of abstraction are off threefold on average, which passed. Its 12 other rates are off twentyfold, and their changes between like cases by 106%, which missed. The worst are its only two of transition metals: Ti(NMe2)4 with NH3 is ten million times too slow, for no known reason, and Fe(CO)4 with H2, which changes spin, 20,000 times too fast. Its 20 activation energies are off by 7 kJ/mol (42%), which missed. In that order CCSD(T), which lacks that Ti case, is off by 6%, 16%, elevenfold, eightfold and 21%. Four more cases have no calculated rate. Nearly all the rates are of silanes and germanes, and none is of Mo, W, Ru, Rh or Ir, nor of an exchange between centres, a silylation, an addition to an oxo or a transfer of O.", "In 47 random cases with a rate, most of them small, a separate search from other random starts gave one over ten times higher in 1 (2%), by 300,000 times, and over ten times lower in 2.", "DFT refines only the potential's lowest saddle for a stage, unless that fails. "], "molecules": {"WBr3I2": {"spin": "doublet", "reacting_bonds": ["W–Br 2.35 Å, order 1.23"], "charges_e": ["W +0.32"], "dipole_D": 0.69, "symmetry_number": 2}, "HI": {"spin": "singlet", "reacting_bonds": ["H–I 1.61 Å, order 0.99"], "dipole_D": 0.51, "symmetry_number": 1}, "WBr2I3": {"spin": "doublet", "reacting_bonds": ["W–I 2.58 Å, order 1.22"], "charges_e": ["W +0.29"], "dipole_D": 1.15, "symmetry_number": 1}, "HBr": {"spin": "singlet", "reacting_bonds": ["H–Br 1.42 Å, order 0.99"], "dipole_D": 0.95, "symmetry_number": 1}}, "reaction_enthalpy_at_298_K_kJ_mol": {"ωB97M-V": 8.9, "PW6B95-D3(BJ)": 3.8, "PBE0-D3(BJ)": 4.2, "r²SCAN-D4": 9.4, "CCSD(T)": 1.5, "range": "7.9 kJ/mol, of values near zero", "signs": "too near zero to tell"}, "of_which_zero_point_kJ_mol": 1.3, "reaction_entropy_at_298_K_J_mol_K": 4.2, "ωB97M-V_reaction_free_energy_at_1_bar_kJ_mol": {"100 °C": 7.4, "200 °C": 7.1, "300 °C": 6.9, "400 °C": 6.7}, "paths": [{"whole_spin": "doublet", "tries": 192, "path": "The lowest found. A lower one may exist.", "stages": [{"saddle_between": "the reactants' complex and the products' complex, by descents in DFT", "imaginary_mode_cm-1": "553i", "enthalpy_over_the_free_reactants_at_298_K_kJ_mol": {"ωB97M-V": 25.9, "PW6B95-D3(BJ)": 6.7, "PBE0-D3(BJ)": 2.0, "r²SCAN-D4": 6.8, "range": "23.9 kJ/mol, 231% of their mean size", "signs": "too near zero to tell"}, "of_which_zero_point_kJ_mol": -3.1, "entropy_at_298_K_J_mol_K": -155.5, "parting": ["W–Br 2.66 Å, order 0.65", "H–I 1.83 Å, order 0.54"], "forming": ["W–I 2.85 Å, order 0.65", "H–Br 1.77 Å, order 0.37"], "charge_on_the_first_reactants_atoms_e": -0.05, "spin_on_them": 0.98, "structure_Å": "W 0.00 0.00 0.00; Br -1.60 -0.67 2.01; Br 0.01 -2.37 -0.44; Br -0.71 2.24 0.51; I 2.08 0.01 1.51; I 1.22 0.64 -2.17; I -2.56 -0.14 -1.25; H -2.58 -0.52 0.54"}]}], "rates": {"°C": [100, 200, 300, 400], "log10_rate_constant_cm3_per_molecule_and_s": {"ωB97M-V": [-18.1, -17.2, -16.6, -16.2], "PW6B95-D3(BJ)": [-15.4, -15.1, -14.9, -14.7], "PBE0-D3(BJ)": [-14.8, -14.6, -14.5, -14.3], "r²SCAN-D4": [-15.6, -15.2, -15.0, -14.7], "range": [3.3, 2.6, 2.1, 1.9]}, "ωB97M-V_log10_chance_per_collision": [-8.4, -7.6, -7.0, -6.6], "ωB97M-V_limited_at_300_°C_by": "a saddle", "ωB97M-V_tunnelling_factor_at_the_highest_saddle": [1.2, 1.1, 1.1, 1.1]}, "doubts": ["An open 5d shell has strong spin–orbit coupling, which is left out, and can move these energies by tens of kJ/mol."], "run_times": ["search over shapes, conformers and spins, with the learned potential OrbMol-v2, 4 runs (2 to 6 atoms): 7 to 17 s each on 4 vCPUs (AMD EPYC, Intel Xeon).", "ωB97X-D3(BJ) relaxations and vibrations, and single points in four functionals, in PySCF, 2 runs (6 atoms): 8,389 to 11,639 s each on 16 vCPUs (AMD EPYC, Intel Xeon).", "ωB97X-D3(BJ) relaxations and vibrations, and single points in four functionals, in PySCF, 2 runs (2 atoms): 10 to 11 s each on 4 vCPUs (AMD EPYC).", "search for a reaction's path, with the learned potential OrbMol-v2, 2 runs (8 atoms): 102 to 189 s each on 16 vCPUs (AMD EPYC).", "ωB97X-D3(BJ) saddle search and vibrations, and single points in four functionals, in PySCF (8 atoms): 7,992 s on 16 vCPUs (Intel Xeon).", "CCSD(T) in a triple-zeta basis, and MP2 in that and a quadruple-zeta one, in PySCF, 2 runs (6 atoms): 14,693 to 23,373 s each on 32 vCPUs (AMD EPYC).", "CCSD(T) in a triple-zeta basis, and MP2 in that and a quadruple-zeta one, in PySCF, 2 runs (2 atoms): 5 to 6 s each on 4 vCPUs (AMD EPYC)."]}